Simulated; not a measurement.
{"subject": "Diffusion of In along the coincidence interface of Cu(111) with Ru(0001)", "series": ["Solutes and the host's own atoms diffusing along the coincidence interface of Cu(111) with Ru(0001), in which the moving element changes", "Diffusion of In along interfaces of Cu (fcc), in which the liner or cap changes"], "method": "Plane-wave PAW r²SCAN, at a cutoff of 450 eV, with no spin–orbit coupling, zero-point energy, tunnelling or entropy. The periodic cell has 417 sites and one defect, 15.8 Å from its images. Its size is fixed, as are the atoms at its second interface, 14.7 Å away through the Cu and 8.7 Å on the other side. The perfect crystal's cell has 108 sites, and meshes that are about as dense. A learned potential proposed the defect's forms and the hops between them, some of several atoms at once, from 4.5 Å into the Cu, where heights are negative, to 1.0 Å beyond the interface. The guest wasn't tried on the sites of the Ru or inside that, where it may lie lower. An optimiser of ours then relaxed on r²SCAN's forces the forms that might be lowest, and the forms and saddles of the lowest routes, aiming at 0.03 eV/Å, on 2 k-points and with a Gaussian smearing of 0.25 eV. Those runs had no spin. It passed by those of the host's hops that the potential, corrected by the case's DFT results, put about 0.3 eV or more under their route's top. Hops in which atoms pass from site to site in a ring round the cell were left out. Each relaxed hop was traced from end to end, in steps that move no atom by more than about 1 Å, so a short one may have no points but its ends and its top. No frequencies were calculated. Each energy is a single point on 12 k-points, with a search for lower electronic states, extrapolated from a smearing of 0.15 eV. There the program solves a few k-points and interpolates to the rest, and the search's trials take a coarser mesh. The other methods are such single points on r²SCAN's deciding structures, on 12 k-points, scaled to their own volume of Cu: PBEsol (360 eV, lengths × 0.9964) and RPBE (360 eV, lengths × 1.0269). Lengths, charges and moments are r²SCAN's. A route is a chain of hops that carries In on without end, at least partly along the named direction, and its migration barrier is its highest point over that defect's lowest form. A guest and its vacancy or extra atom travel together, within about half the cell's width, so routes on which they part are left out. Each activation energy counts from the lowest state in its own cell, so where the interface binds the mover it can have a higher one than the crystal and still carry more. An activation energy adds the cost of forming that defect from the lowest state of In in the same cell, with the host's atoms taken from or given to the perfect crystal.", "known_errors": "In random cases without a gap, a second search, twice as hard and on another potential, changed the easiest direction's value by 0.03 eV on average (2% of the mean value), and by over 0.1 eV in 4 of 32, and the other direction's by 0.02 eV on average (1% of the mean value), and by over 0.1 eV in 3 of 32. In tests, mostly of metals' grain boundaries, a new search in a cell of about twice the area changed the easiest direction's value by 0.15 eV on average (8% of the mean value), and by over 0.1 eV in 7 of 12, and the other direction's by 0.13 eV on average (6% of the mean value), and by over 0.1 eV in 3 of 11. One ordered boundary or interface at 0 K isn't a real one, which is more disordered and has many routes.", "lab_check": "This sort missed its lab check, of activation energies along wires' interfaces. Differences between liners or caps were off by 0.39 eV, or 128% of their measured size. Real liners and caps are often amorphous, and ours are crystals.", "clean_interface": {"method": "r²SCAN", "surface_cells_of_wire_and_partner": [13, 12], "angle_between_their_shortest_lattice_vectors_deg": 16.1, "wire_strain_percent": 0, "partner_principal_strains_percent": [-2.7, -2.7], "wire_thickness_A": 14.7, "partner_thickness_A": 8.7, "wire_atoms_in_a_full_layer": 13, "wire_atoms_added_at_the_interface": 0, "wires_outer_layers": [{"atoms": 13, "spacing_from_the_partners_first_layer_A": 2.29}], "pairs_across_the_interface": {"Cu-Ru": {"shortest_A": 2.47, "within_3.34_A": {"pairs_per_nm2": 58.4, "mean_A": 2.85}}}, "work_of_separation_J_m2": 3.27, "work_of_parting_one_layer_within_the_wire_J_m2": 3.22, "found_by": "learned potentials' searches over translations and the number of the wire's atoms, with the lowest forms relaxed in r²SCAN. The orientation and termination were chosen, and the interface was kept sharp."}, "doubts": ["This cell has three times the area of our usual one for this interface, in which a defect can join its own image, so other movers' values in that one aren't strictly comparable."], "in_the_perfect_crystal": [{"defect": "In on a site", "searched": {"PET-MAD": {"starts": 5, "forms": 1}, "r²SCAN": {"forms": 1}}, "forms": [{"form": "A", "In": {"neighbours_A": {"Cu": [2.61, 2.61, 2.61, 2.61, 2.61, 2.62, 2.62, 2.62, 2.62, 2.62, 2.62, 2.62]}, "next_atom_beyond_those_A": 3.58, "Voronoi_volume_A3": 12.6, "from_the_nearest_Cu_site_A": 0.0, "Bader_charge_e": 0.42}, "over_the_lowest_form_eV": {"r²SCAN": 0.0}}], "lowest_form_over_the_lowest_state_of_In_here_eV": {"r²SCAN": 0.0, "PBEsol": 0.0, "RPBE": 0.0}}, {"defect": "In in place of Cu, with one Cu vacancy", "searched": {"PET-MAD": {"starts": 20, "forms": 5, "paths": 9}, "r²SCAN": {"forms": 2, "paths": 2, "further_tops_looked_at": 1}}, "forms": [{"form": "A", "In": {"neighbours_A": {"Cu": [2.56, 2.56, 2.56, 2.56, 2.61, 2.61, 2.69, 2.69, 2.69, 2.69, 2.76]}, "next_atom_beyond_those_A": 3.38, "Voronoi_volume_A3": 14.1, "from_the_nearest_Cu_site_A": 0.22, "Bader_charge_e": 0.43}, "emptiest_Cu_site_before_it_was_emptied": {"neighbours_A": {"Cu": [2.53, 2.53, 2.53, 2.53, 2.53, 2.53, 2.53, 2.53, 2.53, 2.53, 2.53, 2.53]}, "next_atom_beyond_those_A": 3.58, "Voronoi_volume_A3": 11.4}, "nearest_atom_to_that_site_now_A": 2.31, "In_to_that_A": 2.31, "over_the_lowest_form_eV": {"r²SCAN": 0.0}}, {"form": "B", "In": {"neighbours_A": {"Cu": [2.61, 2.61, 2.61, 2.61, 2.61, 2.62, 2.62, 2.62, 2.62, 2.62, 2.62, 2.62]}, "next_atom_beyond_those_A": 3.56, "Voronoi_volume_A3": 12.7, "from_the_nearest_Cu_site_A": 0.02, "Bader_charge_e": 0.42}, "emptiest_Cu_site_before_it_was_emptied": {"neighbours_A": {"Cu": [2.53, 2.53, 2.53, 2.53, 2.53, 2.53, 2.53, 2.53, 2.53, 2.53, 2.53, 2.53]}, "next_atom_beyond_those_A": 3.58, "Voronoi_volume_A3": 11.4}, "nearest_atom_to_that_site_now_A": 2.43, "In_to_that_A": 4.36, "over_the_lowest_form_eV": {"r²SCAN": 0.29}}], "lowest_form_over_the_lowest_state_of_In_here_eV": {"r²SCAN": 0.86, "PBEsol": 0.96, "RPBE": 0.75}, "main_hops": [{"hop": 1, "between_forms": ["A", "A"], "atoms_that_move_A": [["In", 2.09]], "In_at_the_top": {"neighbours_A": {"Cu": [2.46, 2.46, 2.46, 2.46, 2.78, 2.79, 2.79, 2.79]}, "next_atom_beyond_those_A": 3.32, "Voronoi_volume_A3": 15.6, "Bader_charge_e": 0.5}, "top_over_its_two_ends_eV": {"r²SCAN": [0.43, 0.43]}, "top_over_the_lowest_form_eV": {"r²SCAN": 0.43}}, {"hop": 2, "between_forms": ["A", "B"], "atoms_that_move_A": [["Cu", 2.42]], "Cu_at_the_top": {"neighbours_A": {"Cu": [2.34, 2.34, 2.34, 2.35]}, "next_atom_beyond_those_A": 2.74, "Voronoi_volume_A3": 14.5, "Bader_charge_e": 0.07}, "top_over_its_two_ends_eV": {"r²SCAN": [0.83, 0.54]}, "top_over_the_lowest_form_eV": {"r²SCAN": 0.83}}], "lowest_route_in_any_direction": {"hops_in_a_repeat": 7, "repeat_A": 2.53, "highest_hop": 2, "migration_barrier_eV": {"r²SCAN": 0.83, "PBEsol": 0.84, "RPBE": 0.71}}}, {"defect": "In as an interstitial, or on a site beside an interstitial Cu atom", "not_calculated": "The learned potential put this defect's forms, and any routes that it found, over 1 eV above another's."}], "at_the_interface": [{"defect": "In on a site", "searched": {"PET-MAD": {"starts": 26, "forms": 10}, "r²SCAN": {"forms": 5}}, "forms": [{"form": "A", "In": {"height_A": -1.13, "neighbours_A": {"Cu": [2.54, 2.61, 2.63, 2.63, 2.64, 2.66, 2.67, 2.68, 2.68], "Ru": [2.66, 2.82, 2.9]}, "next_atom_beyond_those_A": 3.48, "Voronoi_volume_A3": 13.5, "from_the_nearest_Cu_site_A": 0.04, "Bader_charge_e": 0.45}, "over_the_lowest_form_eV": {"r²SCAN": 0.0}}, {"form": "B", "In": {"height_A": -1.14, "neighbours_A": {"Cu": [2.52, 2.55, 2.59, 2.61, 2.64, 2.64, 2.66, 2.71, 2.73], "Ru": [2.65, 2.74]}, "next_atom_beyond_those_A": 3.21, "Voronoi_volume_A3": 13.4, "from_the_nearest_Cu_site_A": 0.03, "Bader_charge_e": 0.45}, "over_the_lowest_form_eV": {"r²SCAN": 0.06}}, {"form": "C", "In": {"height_A": -1.15, "neighbours_A": {"Cu": [2.55, 2.58, 2.58, 2.6, 2.62, 2.67, 2.68, 2.68, 2.74], "Ru": [2.6, 2.88, 3.07]}, "next_atom_beyond_those_A": 3.45, "Voronoi_volume_A3": 13.5, "from_the_nearest_Cu_site_A": 0.01, "Bader_charge_e": 0.45}, "over_the_lowest_form_eV": {"r²SCAN": 0.07}}], "lowest_form_over_the_lowest_state_of_In_here_eV": {"r²SCAN": 0.0, "PBEsol": 0.0, "RPBE": 0.0}}, {"defect": "In in place of Cu, with one Cu vacancy", "searched": {"PET-MAD": {"starts": 280, "forms": 234, "paths": 238}, "r²SCAN": {"forms": 12, "paths": 11, "further_tops_looked_at": 7}}, "forms": [{"form": "A", "In": {"height_A": -1.16, "neighbours_A": {"Cu": [2.56, 2.56, 2.57, 2.61, 2.62, 2.76, 2.84, 2.88], "Ru": [2.58, 2.9, 3.11]}, "next_atom_beyond_those_A": 3.23, "Voronoi_volume_A3": 15.2, "from_the_nearest_Cu_site_A": 0.48, "Bader_charge_e": 0.47}, "emptiest_Cu_site_before_it_was_emptied": {"height_A": -1.24, "neighbours_A": {"Cu": [2.44, 2.46, 2.49, 2.51, 2.51, 2.51, 2.53, 2.59, 2.6], "Ru": [2.47]}, "next_atom_beyond_those_A": 3.17, "Voronoi_volume_A3": 12.2}, "nearest_atom_to_that_site_now_A": 1.99, "In_to_that_A": 1.99, "over_the_lowest_form_eV": {"r²SCAN": 0.0}}, {"form": "B", "In": {"height_A": -1.18, "neighbours_A": {"Cu": [2.51, 2.51, 2.58, 2.59, 2.81, 2.89, 2.93, 3.02, 3.08], "Ru": [2.59, 2.89, 3.06]}, "next_atom_beyond_those_A": 3.52, "Voronoi_volume_A3": 15.6, "from_the_nearest_Cu_site_A": 0.51, "Bader_charge_e": 0.48}, "emptiest_Cu_site_before_it_was_emptied": {"height_A": -1.24, "neighbours_A": {"Cu": [2.44, 2.46, 2.49, 2.51, 2.51, 2.51, 2.53, 2.59, 2.6], "Ru": [2.47]}, "next_atom_beyond_those_A": 3.17, "Voronoi_volume_A3": 12.2}, "nearest_atom_to_that_site_now_A": 2.03, "In_to_that_A": 2.03, "over_the_lowest_form_eV": {"r²SCAN": 0.03}}, {"form": "C", "In": {"height_A": -1.2, "neighbours_A": {"Cu": [2.5, 2.55, 2.61, 2.65, 2.67, 2.68, 2.87, 2.88], "Ru": [2.56, 3.03]}, "next_atom_beyond_those_A": 3.28, "Voronoi_volume_A3": 15.4, "from_the_nearest_Cu_site_A": 0.46, "Bader_charge_e": 0.48}, "emptiest_Cu_site_before_it_was_emptied": {"height_A": -1.24, "neighbours_A": {"Cu": [2.44, 2.46, 2.49, 2.51, 2.51, 2.51, 2.53, 2.59, 2.6], "Ru": [2.47]}, "next_atom_beyond_those_A": 3.17, "Voronoi_volume_A3": 12.2}, "nearest_atom_to_that_site_now_A": 2.11, "In_to_that_A": 2.11, "over_the_lowest_form_eV": {"r²SCAN": 0.08}}, {"form": "D", "In": {"height_A": -1.12, "neighbours_A": {"Cu": [2.55, 2.61, 2.61, 2.63, 2.64, 2.64, 2.65, 2.73, 2.77], "Ru": [2.66, 2.84, 2.86]}, "next_atom_beyond_those_A": 3.54, "Voronoi_volume_A3": 13.6, "from_the_nearest_Cu_site_A": 0.13, "Bader_charge_e": 0.46}, "emptiest_Cu_site_before_it_was_emptied": {"height_A": -1.24, "neighbours_A": {"Cu": [2.44, 2.46, 2.49, 2.51, 2.51, 2.51, 2.53, 2.59, 2.6], "Ru": [2.47]}, "next_atom_beyond_those_A": 3.17, "Voronoi_volume_A3": 12.2}, "nearest_atom_to_that_site_now_A": 2.23, "In_to_that_A": 5.0, "over_the_lowest_form_eV": {"r²SCAN": 0.26}}, {"form": "E", "In": {"height_A": -1.13, "neighbours_A": {"Cu": [2.52, 2.59, 2.63, 2.64, 2.65, 2.65, 2.68, 2.7, 2.72], "Ru": [2.65, 2.85, 2.87]}, "next_atom_beyond_those_A": 3.5, "Voronoi_volume_A3": 13.6, "from_the_nearest_Cu_site_A": 0.08, "Bader_charge_e": 0.45}, "emptiest_Cu_site_before_it_was_emptied": {"height_A": -1.12, "neighbours_A": {"Cu": [2.41, 2.44, 2.5, 2.53, 2.55, 2.57, 2.59, 2.6, 2.63], "Ru": [2.56, 2.68]}, "next_atom_beyond_those_A": 3.18, "Voronoi_volume_A3": 12.2}, "nearest_atom_to_that_site_now_A": 2.17, "In_to_that_A": 4.27, "over_the_lowest_form_eV": {"r²SCAN": 0.62}}, {"form": "F", "In": {"height_A": -1.19, "neighbours_A": {"Cu": [2.53, 2.55, 2.63, 2.63, 2.64, 2.67, 2.68, 2.71, 2.72], "Ru": [2.57]}, "next_atom_beyond_those_A": 3.06, "Voronoi_volume_A3": 13.8, "from_the_nearest_Cu_site_A": 0.15, "Bader_charge_e": 0.47}, "emptiest_Cu_site_before_it_was_emptied": {"height_A": -1.12, "neighbours_A": {"Cu": [2.41, 2.44, 2.5, 2.53, 2.55, 2.57, 2.59, 2.6, 2.63], "Ru": [2.56, 2.68]}, "next_atom_beyond_those_A": 3.18, "Voronoi_volume_A3": 12.2}, "nearest_atom_to_that_site_now_A": 2.1, "In_to_that_A": 4.13, "over_the_lowest_form_eV": {"r²SCAN": 0.67}}], "lowest_form_over_the_lowest_state_of_In_here_eV": {"r²SCAN": 0.54, "PBEsol": 0.63, "RPBE": 0.53}, "main_hops": [{"hop": 1, "between_forms": ["one that isn't listed", "one that isn't listed"], "atoms_that_move_A": [["Cu", 2.17]], "Cu_at_the_top": {"height_A": -1.07, "neighbours_A": {"Cu": [2.35, 2.41, 2.42], "Ru": [2.48]}, "next_atom_beyond_those_A": 2.74, "Voronoi_volume_A3": 15.3, "Bader_charge_e": 0.06}, "top_over_the_lowest_form_eV": {"r²SCAN": 0.82}}, {"hop": 2, "between_forms": ["A", "F"], "atoms_that_move_A": [["Cu", 2.44], ["In", 1.85]], "In_at_the_top": {"height_A": -1.15, "neighbours_A": {"Cu": [2.51, 2.57, 2.63, 2.64, 2.69, 2.75, 2.82, 2.89, 2.92, 3.12], "Ru": [2.61, 2.88, 3.01]}, "next_atom_beyond_those_A": 3.57, "Voronoi_volume_A3": 14.5, "Bader_charge_e": 0.49}, "top_over_its_two_ends_eV": {"r²SCAN": [0.84, 0.17]}, "top_over_the_lowest_form_eV": {"r²SCAN": 0.84}}, {"hop": 3, "between_forms": ["one that isn't listed", "E"], "atoms_that_move_A": [["Cu", 1.98]], "Cu_at_the_top": {"height_A": -1.06, "neighbours_A": {"Cu": [2.36, 2.39, 2.47, 2.71, 2.74], "Ru": [2.58, 2.6]}, "next_atom_beyond_those_A": 3.07, "Voronoi_volume_A3": 15.3, "Bader_charge_e": 0.07}, "top_over_the_lowest_form_eV": {"r²SCAN": 0.86}}, {"hop": 4, "between_forms": ["D", "E"], "atoms_that_move_A": [["Cu", 2.71]], "Cu_at_the_top": {"height_A": -1.14, "neighbours_A": {"Cu": [2.3, 2.37, 2.38, 2.59, 2.81, 2.86], "Ru": [2.47, 2.91]}, "next_atom_beyond_those_A": 2.98, "Voronoi_volume_A3": 14.4, "Bader_charge_e": 0.07}, "top_over_its_two_ends_eV": {"r²SCAN": [0.67, 0.31]}, "top_over_the_lowest_form_eV": {"r²SCAN": 0.93}}], "lowest_route_along_[-101]": {"hops_in_a_repeat": 20, "repeat_A": {"[-101]": 8.85, "[1-21]": 2.19}, "highest_hop": 4, "migration_barrier_eV": {"r²SCAN": 0.93, "PBEsol": 0.94, "RPBE": 0.8}}, "lowest_route_along_[1-21]": {"hops_in_a_repeat": 20, "repeat_A": {"[-101]": 8.85, "[1-21]": 2.19}, "highest_hop": 4, "migration_barrier_eV": {"r²SCAN": 0.93, "PBEsol": 0.94, "RPBE": 0.8}}}, {"defect": "In as an interstitial, or on a site beside an interstitial Cu atom", "not_calculated": "The learned potential put this defect's forms, and any routes that it found, over 1 eV above another's."}], "result": {"in the perfect crystal": {"carried_in_r²SCAN_by": "In in place of Cu, with one Cu vacancy", "activation_energy_eV": {"r²SCAN": 1.69, "PBEsol": 1.79, "RPBE": 1.46}}, "along [-101]": {"carried_in_r²SCAN_by": "In in place of Cu, with one Cu vacancy", "activation_energy_eV": {"r²SCAN": 1.47, "PBEsol": 1.58, "RPBE": 1.33}}, "along [1-21]": {"carried_in_r²SCAN_by": "In in place of Cu, with one Cu vacancy", "activation_energy_eV": {"r²SCAN": 1.47, "PBEsol": 1.58, "RPBE": 1.33}}, "segregation_energy_eV_negative_if_bound": {"r²SCAN": -0.32, "PBEsol": -0.3, "RPBE": -0.37}, "easiest_top_over_the_lowest_state_in_the_perfect_crystal_eV": {"r²SCAN": 1.16, "PBEsol": 1.28, "RPBE": 0.96}, "easiest_direction_less_the_perfect_crystal_eV": {"r²SCAN": -0.22, "PBEsol": -0.22, "RPBE": -0.13}, "agreement": "The methods agree on the sign. In r²SCAN, PBEsol and RPBE the activation energy is lower along the interface. They span 0.09 eV, or 41% of the largest.", "with_the_segregation_energy_counted": {"about": "That difference plus the segregation energy is the change in the activation energy of the flux of In, while it's dilute and in equilibrium with the perfect crystal. A strongly bound one soon fills its sites, and then gains less.", "easiest_direction_less_the_perfect_crystal_eV": {"r²SCAN": -0.54, "PBEsol": -0.51, "RPBE": -0.5}, "agreement": "The methods agree on the sign. In r²SCAN, PBEsol and RPBE that flux has a lower activation energy along the interface. They span 0.04 eV, or 7% of the largest."}, "log10_rates": {"about": "The common logarithm of (kT/h) exp(−E/kT), per second, with that activation energy as E. The prefactor is assumed, and entropies and correlation are left out, so it may be off by a few powers of ten.", "at_100_C": {"easiest direction": {"r²SCAN": -7.0, "PBEsol": -8.4, "RPBE": -5.1, "spread": 3.3}, "perfect crystal": {"r²SCAN": -9.9, "PBEsol": -11.3, "RPBE": -6.8, "spread": 4.5}}, "at_400_C": {"easiest direction": {"r²SCAN": 2.1, "PBEsol": 1.3, "RPBE": 3.2, "spread": 1.9}, "perfect crystal": {"r²SCAN": 0.5, "PBEsol": -0.3, "RPBE": 2.2, "spread": 2.5}}}}, "structures": {"of": "In in place of Cu, with one Cu vacancy, at the interface, relaxed in r²SCAN", "cell_A": [[-3.7923, 15.3264, 0.0], [-11.3769, -10.9474, 0.0], [0.0, 0.0, 23.3596]], "interface_at_z_A": 11.68, "symbols": "Ru Ru Ru Ru Ru Ru Ru Ru Ru Ru Ru Ru Ru Ru Ru Ru Ru Ru Ru Ru Ru Ru Ru Ru Ru Ru Ru Ru Ru Ru Ru Ru Ru Ru Ru Ru Cu Cu Cu Cu Cu Cu Cu Cu Cu Cu Cu Cu Cu Cu Cu Cu Cu Cu Cu Cu Cu Cu Cu Cu Cu Cu Cu Cu Cu Cu Cu Cu Cu Cu Cu Cu Cu Cu Cu Ru Ru Ru Ru Ru Ru Ru Ru Ru Ru Ru Ru Ru Ru Ru Ru Ru Ru Ru Ru Ru Ru Ru Ru Ru Ru Ru Ru Ru Ru Ru Ru Ru Ru Ru Ru Ru Ru Ru Ru Ru Ru Ru Ru Ru Ru Ru Ru Ru Ru Ru Ru Ru Ru Ru Ru Ru Ru Ru Ru Ru Ru Ru Ru Ru Ru Ru Ru Ru Ru Ru Ru Ru Ru Ru Ru Ru Ru Ru Ru Ru Ru Ru Ru Ru Ru Ru Ru Ru Ru Ru Ru Ru Ru Ru Ru Ru Ru Ru Ru Ru Ru Ru Ru Ru Ru Ru Ru Cu Cu Cu Cu Cu Cu Cu Cu Cu Cu Cu Cu Cu Cu Cu Cu Cu Cu Cu Cu Cu Cu Cu Cu Cu Cu Cu Cu Cu Cu Cu Cu Cu Cu Cu Cu Cu Cu Cu Cu Cu Cu Cu Cu Cu Cu Cu Cu Cu Cu Cu Cu Cu Cu Cu Cu Cu Cu Cu Cu Cu Cu Cu Cu Cu Cu Cu Cu Cu Cu Cu Cu Cu Cu Cu Cu Cu Cu Cu Cu Cu Cu Cu Cu Cu Cu Cu Cu Cu Cu Cu Cu Cu Cu Cu Cu Cu Cu Cu Cu Cu Cu Cu Cu Cu Cu Cu Cu Cu Cu Cu Cu Cu Cu Cu Cu Cu Cu Cu Cu Cu Cu Cu Cu Cu Cu Cu Cu Cu Cu Cu Cu Cu Cu Cu Cu Cu Cu Cu Cu Cu Cu Cu Cu Cu Cu Cu Cu Cu Cu Cu Cu Cu Cu Cu Cu Cu Cu Cu Cu Cu Cu Cu Cu Cu Cu Cu Cu Cu Cu Cu Cu Cu Cu Cu Cu Cu Cu Cu Cu Cu Cu Cu Cu Cu Cu Cu Cu Cu Cu Cu Cu Cu Cu Cu Cu Cu Cu Cu Cu Cu Cu Cu Cu Cu Cu Cu Cu Cu Cu Cu Cu Cu Cu Cu Cu Cu Cu Cu Cu Cu Cu Cu Cu Cu Cu Cu Cu Cu Cu Cu Cu In", "lowest_form_A": [[-15.15, 4.38, 19.22], [-3.14, 3.22, 19.2], [-2.56, 0.69, 19.21], [-8.22, 4.76, 19.21], [-5.67, 4.04, 19.2], [-5.11, 1.44, 19.2], [-10.78, 5.44, 19.21], [-7.6, 2.21, 19.21], [-6.98, -0.37, 19.22], [-12.61, 3.62, 19.21], [-10.09, 2.89, 19.21], [-9.49, 0.32, 19.22], [-6.3, 6.56, 19.22], [5.71, 5.42, 19.2], [6.29, 2.88, 19.21], [0.62, 6.95, 19.21], [3.18, 6.23, 19.2], [3.74, 3.63, 19.2], [-1.93, 7.63, 19.21], [1.25, 4.4, 19.21], [1.86, 1.82, 19.22], [-3.76, 5.81, 19.21], [-1.25, 5.08, 19.21], [-0.64, 2.51, 19.22], [-12.62, 13.13, 19.22], [-0.62, 11.98, 19.2], [-0.04, 9.44, 19.21], [-5.7, 13.52, 19.21], [-3.14, 12.8, 19.2], [-2.58, 10.2, 19.2], [-8.25, 14.2, 19.21], [-5.07, 10.97, 19.21], [-4.46, 8.39, 19.22], [-10.09, 12.38, 19.21], [-7.57, 11.64, 19.21], [-6.96, 9.08, 19.22], [-2.05, 1.56, 21.5], [-12.31, 1.55, 21.6], [-13.63, 3.63, 21.5], [-8.44, -0.75, 21.44], [-9.72, 1.51, 21.48], [-11.02, 3.68, 21.46], [-5.84, -0.76, 21.48], [-7.1, 1.33, 21.5], [-8.45, 3.56, 21.46], [-3.31, -0.72, 21.46], [-4.51, 1.46, 21.6], [-5.96, 3.51, 21.6], [-7.22, 5.77, 21.48], [6.8, 3.75, 21.5], [-3.46, 3.74, 21.6], [-4.78, 5.82, 21.5], [0.41, 1.44, 21.44], [-0.87, 3.7, 21.48], [-2.17, 5.87, 21.46], [3.01, 1.43, 21.48], [1.75, 3.52, 21.5], [0.4, 5.75, 21.46], [5.54, 1.46, 21.46], [4.34, 3.64, 21.6], [2.89, 5.7, 21.6], [1.63, 7.96, 21.48], [0.48, 10.32, 21.5], [-9.78, 10.31, 21.6], [-11.1, 12.38, 21.5], [-5.91, 8.01, 21.44], [-7.19, 10.26, 21.48], [-8.49, 12.44, 21.46], [-3.31, 8.0, 21.48], [-4.57, 10.09, 21.5], [-5.92, 12.32, 21.46], [-0.78, 8.03, 21.46], [-1.98, 10.21, 21.6], [-3.43, 12.26, 21.6], [-4.69, 14.53, 21.48], [-1.04, 1.06, 12.82], [-4.23, 4.37, 12.84], [-3.57, 1.82, 12.83], [-9.24, 5.84, 12.86], [-6.68, 5.05, 12.9], [-6.11, 2.5, 12.83], [-5.46, 0.0, 12.83], [-8.65, 3.26, 12.74], [-8.04, 0.7, 12.8], [-7.38, -1.81, 12.81], [-11.19, 4.05, 12.83], [-10.57, 1.47, 12.81], [-6.32, 6.56, 14.96], [-3.17, 3.26, 14.97], [-2.53, 0.72, 14.95], [-8.22, 4.72, 14.92], [-5.68, 3.98, 14.98], [-5.06, 1.45, 14.97], [-10.75, 5.47, 14.93], [-7.59, 2.18, 14.91], [-6.96, -0.37, 14.94], [-12.64, 3.63, 14.94], [-10.11, 2.91, 14.88], [-9.49, 0.35, 14.93], [-1.06, 1.07, 17.1], [-4.21, 4.36, 17.12], [-3.59, 1.8, 17.12], [-9.28, 5.81, 17.08], [-6.75, 5.1, 17.1], [-6.13, 2.54, 17.12], [-5.49, -0.02, 17.1], [-8.65, 3.27, 17.07], [-8.02, 0.72, 17.1], [-13.69, 4.73, 17.1], [-11.16, 4.0, 17.07], [-10.54, 1.45, 17.1], [7.81, 3.27, 12.83], [4.61, 6.57, 12.83], [5.28, 4.02, 12.83], [-0.37, 8.02, 12.83], [2.12, 7.25, 12.83], [2.73, 4.7, 12.83], [3.39, 2.2, 12.82], [0.19, 5.42, 12.84], [0.81, 2.88, 12.81], [1.47, 0.37, 12.82], [-2.34, 6.23, 12.84], [-1.72, 3.64, 12.83], [2.53, 8.74, 14.94], [5.68, 5.46, 14.96], [6.32, 2.91, 14.96], [0.63, 6.91, 14.92], [3.16, 6.18, 14.96], [3.79, 3.64, 14.96], [-1.9, 7.66, 14.92], [1.26, 4.36, 14.94], [1.89, 1.81, 14.94], [-3.79, 5.82, 14.94], [-1.27, 5.09, 14.92], [-0.64, 2.54, 14.94], [7.79, 3.26, 17.11], [4.64, 6.56, 17.11], [5.26, 3.99, 17.12], [-0.43, 8.0, 17.08], [2.1, 7.28, 17.1], [2.73, 4.74, 17.12], [3.36, 2.17, 17.1], [0.2, 5.46, 17.08], [0.83, 2.91, 17.1], [-4.84, 6.92, 17.1], [-2.31, 6.19, 17.08], [-1.69, 3.63, 17.1], [1.49, 9.83, 12.81], [-1.71, 13.14, 12.83], [-1.03, 10.58, 12.83], [-6.7, 14.59, 12.84], [-4.2, 13.82, 12.83], [-3.59, 11.26, 12.83], [-2.93, 8.76, 12.82], [-6.13, 12.0, 12.84], [-5.51, 9.45, 12.81], [-4.84, 6.94, 12.82], [-8.66, 12.8, 12.83], [-8.05, 10.22, 12.82], [-3.79, 15.3, 14.94], [-0.64, 12.03, 14.96], [-0.0, 9.48, 14.94], [-5.69, 13.48, 14.92], [-3.16, 12.75, 14.96], [-2.53, 10.21, 14.96], [-8.22, 14.22, 14.93], [-5.06, 10.93, 14.93], [-4.43, 8.38, 14.94], [-10.12, 12.39, 14.94], [-7.6, 11.66, 14.92], [-6.96, 9.11, 14.94], [1.47, 9.83, 17.1], [-1.68, 13.12, 17.11], [-1.06, 10.56, 17.12], [-6.75, 14.57, 17.08], [-4.22, 13.85, 17.1], [-3.59, 11.3, 17.12], [-2.96, 8.74, 17.1], [-6.12, 12.03, 17.08], [-5.49, 9.48, 17.1], [-11.17, 13.49, 17.1], [-8.64, 12.76, 17.08], [-8.01, 10.2, 17.1], [-0.84, 0.68, 0.18], [-10.98, 0.72, 0.23], [-12.25, 2.94, 0.24], [-7.18, -1.47, 0.18], [-8.46, 0.69, 0.18], [-9.74, 2.9, 0.19], [-10.95, 5.1, 0.2], [-5.89, 0.69, 0.22], [-7.21, 2.85, 0.23], [-8.44, 5.05, 0.19], [-3.33, 0.69, 0.24], [-4.65, 2.89, 0.28], [-5.93, 5.06, 0.22], [-14.76, 4.34, 2.27], [-9.72, -0.05, 2.27], [-10.99, 2.15, 2.29], [-12.24, 4.36, 2.28], [-7.2, -0.04, 2.26], [-8.47, 2.13, 2.27], [-9.72, 4.33, 2.26], [-4.65, -0.04, 2.28], [-5.93, 2.14, 2.29], [-7.19, 4.32, 2.27], [-2.11, -0.06, 2.27], [-3.39, 2.14, 2.3], [-4.66, 4.34, 2.29], [-10.99, 3.6, 4.35], [-5.94, -0.78, 4.33], [-7.21, 1.39, 4.33], [-8.46, 3.58, 4.32], [-3.4, -0.79, 4.33], [-4.67, 1.4, 4.35], [-5.93, 3.59, 4.34], [-7.19, 5.78, 4.32], [-2.13, 1.39, 4.34], [-12.25, 1.41, 4.36], [-13.51, 3.6, 4.35], [-8.46, -0.79, 4.34], [-9.73, 1.4, 4.35], [-9.72, 2.85, 6.41], [-10.99, 5.05, 6.41], [-5.95, 0.66, 6.4], [-7.2, 2.83, 6.37], [-8.47, 5.03, 6.37], [-3.42, 0.66, 6.4], [-4.68, 2.85, 6.41], [-5.92, 5.04, 6.38], [-0.88, 0.65, 6.42], [-11.0, 0.64, 6.41], [-12.25, 2.86, 6.42], [-7.2, -1.52, 6.42], [-8.48, 0.65, 6.42], [-8.45, 2.12, 8.48], [-9.71, 4.3, 8.48], [-4.72, -0.09, 8.45], [-5.94, 2.1, 8.47], [-7.18, 4.25, 8.36], [-2.18, -0.08, 8.45], [-3.44, 2.09, 8.48], [-4.66, 4.29, 8.47], [-14.77, 4.31, 8.51], [-9.74, -0.1, 8.5], [-10.97, 2.07, 8.46], [-12.24, 4.29, 8.5], [-7.22, -0.07, 8.51], [-12.22, 1.32, 10.58], [-9.58, 1.36, 10.53], [-13.54, 3.51, 10.57], [-6.0, -0.94, 10.55], [-10.92, 3.4, 10.48], [-3.55, -0.89, 10.45], [-4.73, 1.32, 10.58], [-7.15, 1.44, 10.56], [-2.23, 1.35, 10.56], [-5.87, 3.56, 10.55], [-8.46, -0.81, 10.6], [8.01, 2.87, 0.17], [-2.13, 2.91, 0.22], [-3.4, 5.13, 0.24], [1.68, 0.72, 0.18], [0.39, 2.88, 0.18], [-0.89, 5.09, 0.19], [-2.1, 7.29, 0.19], [2.95, 2.88, 0.22], [1.63, 5.04, 0.23], [0.41, 7.24, 0.19], [5.51, 2.88, 0.23], [4.2, 5.08, 0.28], [2.92, 7.25, 0.22], [-5.92, 6.53, 2.26], [-0.87, 2.13, 2.26], [-2.14, 4.34, 2.27], [-3.39, 6.55, 2.27], [1.65, 2.15, 2.27], [0.37, 4.33, 2.26], [-0.87, 6.53, 2.26], [4.2, 2.15, 2.28], [2.91, 4.34, 2.29], [1.66, 6.52, 2.27], [6.73, 2.13, 2.26], [5.46, 4.33, 2.29], [4.19, 6.54, 2.3], [-2.15, 5.79, 4.32], [2.92, 1.42, 4.35], [1.64, 3.6, 4.34], [0.38, 5.78, 4.32], [5.44, 1.4, 4.33], [4.17, 3.6, 4.34], [2.91, 5.79, 4.34], [1.66, 7.97, 4.34], [6.71, 3.58, 4.33], [-3.41, 3.59, 4.35], [-4.66, 5.79, 4.33], [0.39, 1.4, 4.34], [-0.89, 3.58, 4.33], [-0.9, 5.04, 6.37], [-2.17, 7.24, 6.38], [2.88, 2.87, 6.4], [1.63, 5.06, 6.39], [0.38, 7.24, 6.38], [5.4, 2.86, 6.37], [4.16, 5.05, 6.41], [2.92, 7.24, 6.4], [7.96, 2.84, 6.39], [-2.16, 2.83, 6.4], [-3.41, 5.04, 6.4], [1.66, 0.67, 6.43], [0.36, 2.85, 6.4], [0.37, 4.33, 8.44], [-0.92, 6.5, 8.39], [4.08, 2.14, 8.45], [2.88, 4.35, 8.47], [1.65, 6.54, 8.43], [6.6, 2.13, 8.38], [5.39, 4.3, 8.47], [4.18, 6.5, 8.48], [-5.95, 6.48, 8.47], [-0.91, 2.09, 8.49], [-2.15, 4.26, 8.43], [-3.43, 6.48, 8.46], [1.59, 2.14, 8.49], [1.54, 8.06, 10.53], [-3.34, 3.5, 10.58], [-0.77, 3.57, 10.52], [-4.68, 5.68, 10.57], [2.71, 1.3, 10.55], [-2.11, 5.63, 10.44], [5.06, 1.35, 10.52], [1.66, 3.66, 10.55], [4.07, 3.6, 10.58], [0.39, 5.88, 10.42], [6.6, 3.59, 10.56], [2.88, 5.87, 10.57], [0.31, 1.38, 10.6], [1.69, 9.44, 0.18], [-8.45, 9.48, 0.22], [-9.72, 11.7, 0.24], [-4.65, 7.29, 0.18], [-5.94, 9.45, 0.17], [-7.21, 11.66, 0.19], [-8.42, 13.86, 0.19], [-3.37, 9.46, 0.22], [-4.68, 11.61, 0.23], [-5.91, 13.81, 0.19], [-0.81, 9.45, 0.24], [-2.12, 11.65, 0.28], [-3.4, 13.82, 0.22], [-12.24, 13.1, 2.26], [-7.19, 8.7, 2.26], [-8.46, 10.91, 2.27], [-9.72, 13.12, 2.27], [-4.67, 8.72, 2.26], [-5.95, 10.9, 2.27], [-7.19, 13.09, 2.26], [-2.12, 8.72, 2.28], [-3.4, 10.9, 2.3], [-4.66, 13.08, 2.28], [0.41, 8.7, 2.27], [-0.86, 10.9, 2.3], [-2.13, 13.1, 2.3], [-8.46, 12.35, 4.32], [-3.41, 7.99, 4.33], [-4.68, 10.16, 4.34], [-5.94, 12.35, 4.32], [-0.88, 7.98, 4.33], [-2.15, 10.17, 4.35], [-3.4, 12.36, 4.35], [-4.66, 14.54, 4.34], [0.39, 10.15, 4.34], [-9.73, 10.16, 4.34], [-10.98, 12.36, 4.34], [-5.94, 7.97, 4.33], [-7.21, 10.15, 4.33], [-7.21, 11.59, 6.37], [-8.47, 13.8, 6.38], [-3.44, 9.44, 6.41], [-4.68, 11.62, 6.39], [-5.93, 13.8, 6.38], [-0.9, 9.42, 6.4], [-2.15, 11.62, 6.42], [-3.39, 13.81, 6.41], [1.64, 9.41, 6.42], [-8.48, 9.4, 6.4], [-9.73, 11.6, 6.4], [-4.68, 7.24, 6.4], [-5.96, 9.41, 6.4], [-5.94, 10.87, 8.44], [-7.21, 13.04, 8.39], [-2.22, 8.7, 8.45], [-3.43, 10.9, 8.48], [-4.65, 13.1, 8.43], [0.34, 8.69, 8.46], [-0.91, 10.86, 8.48], [-2.12, 13.06, 8.49], [-12.26, 13.07, 8.5], [-7.23, 8.65, 8.48], [-8.46, 10.82, 8.44], [-9.73, 13.04, 8.46], [-4.72, 8.68, 8.5], [-4.78, 14.6, 10.53], [-9.7, 10.09, 10.58], [-7.07, 10.1, 10.52], [-11.0, 12.28, 10.56], [-3.5, 7.83, 10.55], [-8.41, 12.18, 10.45], [-1.06, 7.91, 10.46], [-4.62, 10.18, 10.55], [-2.22, 10.12, 10.58], [-5.9, 12.4, 10.41], [0.3, 10.14, 10.56], [-3.41, 12.41, 10.56], [-5.96, 7.92, 10.59], [-7.55, 5.56, 10.52]], "top_of_the_easiest_route_A": [[-15.15, 4.38, 19.22], [-3.14, 3.22, 19.2], [-2.56, 0.69, 19.21], [-8.22, 4.76, 19.21], [-5.67, 4.04, 19.2], [-5.11, 1.44, 19.2], [-10.78, 5.44, 19.21], [-7.6, 2.21, 19.21], [-6.98, -0.37, 19.22], [-12.61, 3.62, 19.21], [-10.09, 2.89, 19.21], [-9.49, 0.32, 19.22], [-6.3, 6.56, 19.22], [5.71, 5.42, 19.2], [6.29, 2.88, 19.21], [0.62, 6.95, 19.21], [3.18, 6.23, 19.2], [3.74, 3.63, 19.2], [-1.93, 7.63, 19.21], [1.25, 4.4, 19.21], [1.86, 1.82, 19.22], [-3.76, 5.81, 19.21], [-1.25, 5.08, 19.21], [-0.64, 2.51, 19.22], [-12.62, 13.13, 19.22], [-0.62, 11.98, 19.2], [-0.04, 9.44, 19.21], [-5.7, 13.52, 19.21], [-3.14, 12.8, 19.2], [-2.58, 10.2, 19.2], [-8.25, 14.2, 19.21], [-5.07, 10.97, 19.21], [-4.46, 8.39, 19.22], [-10.09, 12.38, 19.21], [-7.57, 11.64, 19.21], [-6.96, 9.08, 19.22], [-2.05, 1.56, 21.5], [-12.31, 1.55, 21.6], [-13.63, 3.63, 21.5], [-8.44, -0.75, 21.44], [-9.72, 1.51, 21.48], [-11.02, 3.68, 21.46], [-5.84, -0.76, 21.48], [-7.1, 1.33, 21.5], [-8.45, 3.56, 21.46], [-3.31, -0.72, 21.46], [-4.51, 1.46, 21.6], [-5.96, 3.51, 21.6], [-7.22, 5.77, 21.48], [6.8, 3.75, 21.5], [-3.46, 3.74, 21.6], [-4.78, 5.82, 21.5], [0.41, 1.44, 21.44], [-0.87, 3.7, 21.48], [-2.17, 5.87, 21.46], [3.01, 1.43, 21.48], [1.75, 3.52, 21.5], [0.4, 5.75, 21.46], [5.54, 1.46, 21.46], [4.34, 3.64, 21.6], [2.89, 5.7, 21.6], [1.63, 7.96, 21.48], [0.48, 10.32, 21.5], [-9.78, 10.31, 21.6], [-11.1, 12.38, 21.5], [-5.91, 8.01, 21.44], [-7.19, 10.26, 21.48], [-8.49, 12.44, 21.46], [-3.31, 8.0, 21.48], [-4.57, 10.09, 21.5], [-5.92, 12.32, 21.46], [-0.78, 8.03, 21.46], [-1.98, 10.21, 21.6], [-3.43, 12.26, 21.6], [-4.69, 14.53, 21.48], [-1.03, 1.08, 12.83], [-4.24, 4.38, 12.83], [-3.57, 1.84, 12.84], [-9.23, 5.85, 12.83], [-6.73, 5.07, 12.82], [-6.13, 2.51, 12.83], [-5.48, 0.02, 12.83], [-8.67, 3.26, 12.84], [-8.04, 0.71, 12.82], [-7.38, -1.82, 12.82], [-11.2, 4.06, 12.83], [-10.55, 1.48, 12.87], [-6.32, 6.56, 14.93], [-3.17, 3.28, 14.97], [-2.54, 0.73, 14.96], [-8.22, 4.73, 14.91], [-5.69, 4.0, 14.95], [-5.06, 1.46, 14.96], [-10.75, 5.48, 14.92], [-7.6, 2.18, 14.93], [-6.96, -0.37, 14.95], [-12.65, 3.65, 14.96], [-10.13, 2.92, 14.94], [-9.5, 0.35, 14.96], [-1.06, 1.08, 17.1], [-4.21, 4.37, 17.11], [-3.59, 1.81, 17.12], [-9.28, 5.82, 17.07], [-6.75, 5.1, 17.1], [-6.12, 2.55, 17.11], [-5.49, -0.01, 17.1], [-8.65, 3.28, 17.08], [-8.02, 0.72, 17.1], [-13.7, 4.74, 17.1], [-11.16, 4.01, 17.08], [-10.54, 1.45, 17.1], [7.82, 3.28, 12.8], [4.61, 6.56, 12.83], [5.29, 4.02, 12.83], [-0.38, 8.04, 12.84], [2.12, 7.26, 12.83], [2.73, 4.7, 12.83], [3.38, 2.21, 12.83], [0.18, 5.44, 12.84], [0.81, 2.9, 12.82], [1.47, 0.38, 12.83], [-2.34, 6.25, 12.83], [-1.73, 3.67, 12.83], [2.52, 8.75, 14.94], [5.68, 5.46, 14.95], [6.32, 2.92, 14.94], [0.63, 6.92, 14.92], [3.16, 6.19, 14.95], [3.79, 3.65, 14.96], [-1.9, 7.66, 14.94], [1.26, 4.37, 14.94], [1.89, 1.82, 14.95], [-3.8, 5.83, 14.94], [-1.28, 5.1, 14.93], [-0.65, 2.55, 14.95], [7.79, 3.27, 17.09], [4.64, 6.56, 17.11], [5.26, 3.99, 17.11], [-0.43, 8.01, 17.08], [2.1, 7.29, 17.1], [2.73, 4.74, 17.11], [3.36, 2.18, 17.1], [0.2, 5.47, 17.08], [0.83, 2.91, 17.1], [-4.85, 6.92, 17.09], [-2.32, 6.19, 17.08], [-1.69, 3.64, 17.1], [1.49, 9.84, 12.82], [-1.73, 13.16, 12.87], [-1.06, 10.56, 12.85], [-6.72, 14.63, 12.84], [-4.2, 13.84, 12.85], [-3.61, 11.28, 12.81], [-2.94, 8.76, 12.84], [-6.16, 12.08, 12.82], [-5.48, 9.5, 12.72], [-4.85, 6.95, 12.81], [-8.68, 12.82, 12.82], [-8.04, 10.25, 12.8], [-3.8, 15.32, 14.95], [-0.65, 12.03, 14.97], [-0.01, 9.48, 14.96], [-5.7, 13.5, 14.92], [-3.17, 12.75, 14.96], [-2.55, 10.22, 14.97], [-8.22, 14.24, 14.92], [-5.07, 10.94, 14.91], [-4.44, 8.4, 14.93], [-10.12, 12.4, 14.94], [-7.6, 11.67, 14.92], [-6.95, 9.12, 14.9], [1.47, 9.83, 17.1], [-1.68, 13.13, 17.12], [-1.07, 10.56, 17.12], [-6.75, 14.58, 17.08], [-4.22, 13.86, 17.1], [-3.6, 11.31, 17.11], [-2.96, 8.74, 17.1], [-6.12, 12.04, 17.07], [-5.49, 9.48, 17.09], [-11.17, 13.49, 17.1], [-8.64, 12.76, 17.07], [-8.01, 10.2, 17.1], [-0.83, 0.67, 0.18], [-10.97, 0.7, 0.22], [-12.24, 2.92, 0.24], [-7.16, -1.49, 0.18], [-8.45, 0.67, 0.18], [-9.72, 2.88, 0.19], [-10.94, 5.08, 0.19], [-5.89, 0.68, 0.22], [-7.2, 2.83, 0.23], [-8.43, 5.03, 0.19], [-3.33, 0.67, 0.24], [-4.64, 2.87, 0.28], [-5.92, 5.04, 0.22], [-14.75, 4.3, 2.26], [-9.7, -0.09, 2.26], [-10.97, 2.11, 2.27], [-12.23, 4.32, 2.27], [-7.18, -0.07, 2.27], [-8.46, 2.1, 2.26], [-9.7, 4.3, 2.26], [-4.64, -0.07, 2.28], [-5.92, 2.11, 2.3], [-7.17, 4.29, 2.26], [-2.1, -0.09, 2.27], [-3.38, 2.11, 2.3], [-4.64, 4.31, 2.3], [-10.97, 3.54, 4.32], [-5.91, -0.83, 4.35], [-7.18, 1.35, 4.35], [-8.43, 3.53, 4.31], [-3.38, -0.84, 4.34], [-4.65, 1.35, 4.35], [-5.9, 3.54, 4.34], [-7.16, 5.72, 4.31], [-2.12, 1.34, 4.34], [-12.23, 1.35, 4.34], [-13.49, 3.55, 4.34], [-8.44, -0.84, 4.35], [-9.71, 1.33, 4.32], [-9.68, 2.77, 6.35], [-10.97, 4.97, 6.38], [-5.92, 0.6, 6.42], [-7.16, 2.78, 6.39], [-8.42, 4.97, 6.35], [-3.4, 0.59, 6.4], [-4.64, 2.79, 6.42], [-5.88, 4.98, 6.39], [-0.86, 0.59, 6.41], [-10.97, 0.56, 6.39], [-12.23, 2.78, 6.38], [-7.16, -1.6, 6.43], [-8.45, 0.57, 6.42], [-8.39, 2.02, 8.44], [-9.66, 4.22, 8.37], [-4.67, -0.18, 8.47], [-5.89, 2.05, 8.49], [-7.11, 4.25, 8.41], [-2.15, -0.17, 8.45], [-3.39, 2.01, 8.48], [-4.6, 4.22, 8.48], [-14.77, 4.22, 8.5], [-9.73, -0.2, 8.53], [-10.9, 2.02, 8.37], [-12.2, 4.21, 8.47], [-7.18, -0.17, 8.52], [-7.25, 5.75, 10.48], [-9.46, 1.3, 10.56], [-13.46, 3.55, 10.57], [-5.9, -1.05, 10.57], [-10.76, 3.43, 10.45], [-3.45, -1.05, 10.45], [-7.03, 1.3, 10.57], [-4.64, 1.22, 10.58], [-8.29, 3.54, 10.41], [-2.18, 1.26, 10.56], [-5.85, 3.56, 10.55], [-8.43, -0.91, 10.6], [8.02, 2.86, 0.17], [-2.12, 2.89, 0.22], [-3.39, 5.11, 0.24], [1.68, 0.7, 0.18], [0.39, 2.86, 0.18], [-0.88, 5.07, 0.19], [-2.09, 7.27, 0.19], [2.96, 2.86, 0.22], [1.64, 5.02, 0.23], [0.42, 7.22, 0.19], [5.52, 2.86, 0.23], [4.21, 5.06, 0.28], [2.93, 7.24, 0.22], [-5.89, 6.49, 2.25], [-0.86, 2.1, 2.26], [-2.12, 4.3, 2.28], [-3.37, 6.52, 2.28], [1.67, 2.12, 2.26], [0.39, 4.29, 2.26], [-0.85, 6.49, 2.26], [4.21, 2.12, 2.28], [2.93, 4.3, 2.3], [1.68, 6.48, 2.27], [6.75, 2.1, 2.26], [5.47, 4.3, 2.29], [4.21, 6.5, 2.3], [-2.11, 5.74, 4.33], [2.93, 1.36, 4.34], [1.66, 3.54, 4.34], [0.41, 5.72, 4.32], [5.47, 1.35, 4.32], [4.2, 3.54, 4.35], [2.94, 5.73, 4.35], [1.69, 7.92, 4.33], [6.74, 3.53, 4.33], [-3.38, 3.54, 4.35], [-4.63, 5.75, 4.34], [0.41, 1.35, 4.34], [-0.86, 3.53, 4.33], [-0.85, 4.96, 6.37], [-2.12, 7.17, 6.39], [2.92, 2.79, 6.41], [1.67, 4.97, 6.39], [0.42, 7.15, 6.37], [5.46, 2.78, 6.39], [4.2, 4.97, 6.41], [2.96, 7.17, 6.4], [8.01, 2.76, 6.38], [-2.12, 2.76, 6.4], [-3.36, 4.98, 6.41], [1.67, 0.59, 6.42], [0.4, 2.77, 6.41], [0.42, 4.21, 8.44], [-0.86, 6.38, 8.4], [4.16, 2.04, 8.44], [2.93, 4.24, 8.48], [1.7, 6.43, 8.42], [6.71, 2.02, 8.41], [5.44, 4.2, 8.48], [4.22, 6.41, 8.48], [-5.88, 6.41, 8.47], [-0.86, 2.0, 8.49], [-2.1, 4.17, 8.45], [-3.36, 6.4, 8.49], [1.66, 2.03, 8.51], [1.61, 7.92, 10.49], [-3.33, 3.4, 10.59], [-0.72, 3.44, 10.53], [-4.64, 5.62, 10.56], [2.93, 1.23, 10.55], [-2.06, 5.49, 10.49], [5.38, 1.26, 10.42], [1.75, 3.54, 10.56], [4.15, 3.47, 10.58], [0.47, 5.73, 10.41], [6.63, 3.43, 10.54], [2.96, 5.78, 10.56], [0.41, 1.3, 10.6], [1.7, 9.42, 0.18], [-8.44, 9.46, 0.22], [-9.71, 11.68, 0.24], [-4.64, 7.27, 0.18], [-5.93, 9.43, 0.18], [-7.2, 11.64, 0.2], [-8.41, 13.84, 0.2], [-3.36, 9.44, 0.22], [-4.68, 11.59, 0.23], [-5.9, 13.79, 0.19], [-0.8, 9.43, 0.23], [-2.11, 11.63, 0.28], [-3.39, 13.8, 0.22], [-12.22, 13.06, 2.27], [-7.17, 8.67, 2.26], [-8.44, 10.87, 2.28], [-9.7, 13.08, 2.28], [-4.65, 8.69, 2.26], [-5.93, 10.86, 2.27], [-7.17, 13.06, 2.26], [-2.11, 8.69, 2.28], [-3.39, 10.87, 2.3], [-4.64, 13.05, 2.28], [0.43, 8.66, 2.26], [-0.84, 10.86, 2.29], [-2.12, 13.07, 2.3], [-8.44, 12.3, 4.33], [-3.38, 7.94, 4.35], [-4.65, 10.11, 4.35], [-5.91, 12.3, 4.33], [-0.85, 7.91, 4.32], [-2.12, 10.11, 4.35], [-3.38, 12.3, 4.35], [-4.64, 14.49, 4.34], [0.42, 10.09, 4.33], [-9.7, 10.11, 4.35], [-10.96, 12.31, 4.35], [-5.9, 7.92, 4.32], [-7.18, 10.1, 4.32], [-7.19, 11.53, 6.36], [-8.44, 13.73, 6.4], [-3.4, 9.38, 6.44], [-4.66, 11.55, 6.42], [-5.91, 13.73, 6.4], [-0.87, 9.33, 6.38], [-2.13, 11.54, 6.4], [-3.39, 13.74, 6.41], [1.68, 9.34, 6.42], [-8.44, 9.32, 6.4], [-9.7, 11.54, 6.41], [-4.63, 7.18, 6.42], [-5.91, 9.32, 6.38], [-5.96, 10.73, 8.38], [-7.16, 12.92, 8.43], [-2.18, 8.61, 8.48], [-3.46, 10.83, 8.55], [-4.68, 12.97, 8.51], [0.37, 8.56, 8.43], [-0.91, 10.72, 8.41], [-2.13, 13.0, 8.42], [-12.2, 12.98, 8.49], [-7.18, 8.53, 8.45], [-8.44, 10.72, 8.46], [-9.66, 12.94, 8.5], [-4.66, 8.62, 8.55], [-4.77, 14.48, 10.52], [-9.66, 10.0, 10.59], [-7.09, 9.84, 10.5], [-10.92, 12.21, 10.57], [-3.46, 7.74, 10.59], [-8.17, 12.02, 10.52], [-1.04, 7.74, 10.46], [-5.4, 11.53, 10.54], [-2.39, 9.99, 10.61], [0.26, 9.86, 10.57], [-3.31, 12.46, 10.59], [-5.91, 7.8, 10.58], [-12.12, 1.23, 10.56]]}, "run_times": ["search for forms and paths on the learned potential PET-MAD, 8 runs (107 to 417 atoms): 2 to 5,518 s each on 8 vCPUs (AMD EPYC).", "search for forms and paths on the learned potential PET-MAD, 2 runs (416 to 418 atoms): 3,810 to 10,677 s each on 60 vCPUs (Intel Xeon).", "force constants on the learned potential PET-MAD, from which DFT's optimiser starts, 15 runs (416 to 417 atoms): 56 to 179 s each on 32 vCPUs (AMD EPYC, Intel Xeon).", "r²SCAN relaxations of forms, paths and saddles in the DFT code, 17 runs (416 to 417 atoms): 31 to 235 s each on one H100.", "search for forms and paths on the learned potential PET-MAD, 6 runs (416 to 417 atoms): 2 to 298 s each on 32 vCPUs (AMD EPYC, Intel Xeon).", "r²SCAN single point, with a search for lower electronic states, in the DFT code, 15 runs (107 to 417 atoms): 34 to 313 s each on one H100.", "PBEsol stresses of the perfect crystal, for its lattice, in the DFT code (1 atoms): 4 s on 16 vCPUs (AMD EPYC).", "PBEsol single point, with a search for lower electronic states, in the DFT code, 6 runs (416 to 417 atoms): 59 to 91 s each on one H100.", "RPBE stresses of the perfect crystal, for its lattice, in the DFT code (1 atoms): 5 s on 16 vCPUs (AMD EPYC).", "RPBE single point, with a search for lower electronic states, in the DFT code, 6 runs (416 to 417 atoms): 82 to 104 s each on one H100.", "r²SCAN relaxations of forms, paths and saddles in the DFT code, 5 runs (107 to 108 atoms): 109 to 259 s each on 8 vCPUs (AMD EPYC).", "r²SCAN single point, with a search for lower electronic states, in the DFT code, 4 runs (107 to 108 atoms): 30 to 35 s each on one H200.", "PBEsol single point, with a search for lower electronic states, in the DFT code, 4 runs (107 to 108 atoms): 311 to 441 s each on 8 vCPUs (AMD EPYC).", "RPBE single point, with a search for lower electronic states, in the DFT code, 4 runs (107 to 108 atoms): 323 to 346 s each on 8 vCPUs (AMD EPYC).", "r²SCAN single point, with a search for lower electronic states, in the DFT code (108 atoms): 371 s on 16 vCPUs (AMD EPYC)."]}